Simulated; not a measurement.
{"series": "Cu clusters on Si(100)-(2×1), with one H on each dimer atom", "what_changes": "the number of atoms", "about": "These values are gathered from the members' own records, and the series may have further members that aren't given here. A pair of members is compared in the methods that have both. The methods disagree on it if two put it in opposite orders, each by more than any stated margin, and it's otherwise too close to tell if one is within that margin. Signs are counted likewise. A percentage is null where the mean size is within the margin. Agreement between methods doesn't show that they're right.", "quantities": [{"quantity": "heaped less flat, for the whole cluster (positive if flat is lower), in eV", "methods_and_checks": ["Slab DFT in our DFT code, on the lowest flat and heaped clusters that a search with learned potentials and DFT found. Each semilocal method relaxed those, and any hybrid's or VASP's values are single points. A positive binding is a gain. One that breaks or much stretches a bond of the slab counts as reacted, and is used only where no other was found, or where most clusters react. A cluster is heaped if an atom sits on top of others, or stands over 1.2 Å above one and clearly further from the slab, so an upright one counts. Any other is called flat, and can be tilted, puckered or even three-dimensional. Either may be a saddle. This method missed our own marks against measurements. In r²SCAN+rVV10, dimers' binding on metals had a median error of 47% (0.09 eV; always guessing the measured median gives 34%), too strong in 6 of 14, with the right sign in 10 of 11 changes over 0.1 eV. Lone atoms' binding, nearly all on metals, had a median error of 26% (0.53 eV; always guessing the measured median gives 15%), too strong in 21 of 26, with the right sign in 48 of 62 changes over 0.1 eV. Whether the flat cluster of six is the lower gave the observed wetting in 50 of 59 pairs, and wrongly said 'wets' in 9 and 'does not wet' in 0, while guessing that metals alone are wetted gets 50. No nitride, silica or passivated face was among these. The search can miss a form's lowest cluster, and the slab, its mesh or a sheet's cell can be too small. A search of twice the effort from another seed, on 25 random pairs whose surface mostly stays intact, ended over 0.1 eV lower for 8 of 129 structures and as much higher for 1 (by at most 1.2 eV, or 11% of that one's binding against free atoms). It found 6 forms that the first hadn't, and missed 3. With a denser mesh (and a metal one layer thicker) or a wider sheet, the binding per atom of 12 clusters of four against free atoms moved by at most 0.09 eV (2%). Heaped less flat moved by at most 0.11 eV (10% of its mean size), but for one case whose new search missed the lowest heap, by 2.0 eV."], "members": [{"member": "2 atoms", "note": "Its heaped form reaches 2.1 Å deeper than the flat one, into the surface or a hollow of it, and so isn't a mound on top. Its own record lists doubts.", "r²SCAN+rVV10": 0.26, "PBEsol": 0.14, "rev-vdW-DF2": 0.33, "HSE06+D3(BJ)": 0.26}, {"member": "3 atoms", "note": "Its flat form's atoms differ in height by 1.3 Å, so that form isn't a level layer. A reacted structure lies 0.6 eV lower in r²SCAN+rVV10. Its own record lists doubts.", "r²SCAN+rVV10": 0.56, "PBEsol": 0.58, "rev-vdW-DF2": 0.44}, {"member": "4 atoms", "note": "Its flat form's atoms differ in height by 1.3 Å, so that form isn't a level layer. A reacted structure lies 0.9 eV lower in r²SCAN+rVV10. In PBEsol a structure is from another search. Its own record lists doubts.", "r²SCAN+rVV10": 0.16, "PBEsol": 0.03, "rev-vdW-DF2": 0.12, "HSE06+D3(BJ)": 0.04}, {"member": "5 atoms", "note": "A reacted structure lies 1.2 eV lower in r²SCAN+rVV10. In PBEsol a structure is from another search. Its own record lists doubts.", "r²SCAN+rVV10": 0.18, "PBEsol": 0.22, "rev-vdW-DF2": 0.09}, {"member": "6 atoms", "note": "Its flat form's atoms differ in height by 1.6 Å, so that form isn't a level layer. A reacted structure lies 2.1 eV lower in r²SCAN+rVV10. Its own record lists doubts.", "r²SCAN+rVV10": 0.08, "PBEsol": 0.44, "rev-vdW-DF2": -0.15, "HSE06+D3(BJ)": -0.04}], "agreement": {"margin": 0.05, "all methods": {"on_each_member's_sign": {"agree": 3, "disagree": 1, "too_close_to_tell": 1}, "on_each_pair's_order": {"agree": 5, "disagree": 4, "too_close_to_tell": 1}}, "PBEsol against r²SCAN+rVV10": {"on_each_member's_sign": {"agree": 4, "disagree": 0, "too_close_to_tell": 1}, "on_each_pair's_order": {"agree": 5, "disagree": 4, "too_close_to_tell": 1}, "mean_difference": 0.034, "mean_absolute_difference_as_percent_of_the_mean_size": 54.0, "mean_absolute_difference_in_changes_between_members_as_percent_of_their_mean_size": 107.5}, "rev-vdW-DF2 against r²SCAN+rVV10": {"on_each_member's_sign": {"agree": 4, "disagree": 1}, "on_each_pair's_order": {"agree": 9, "disagree": 0, "too_close_to_tell": 1}, "mean_difference": -0.082, "mean_absolute_difference_as_percent_of_the_mean_size": 44.4, "mean_absolute_difference_in_changes_between_members_as_percent_of_their_mean_size": 64.2}, "HSE06+D3(BJ) against r²SCAN+rVV10": {"on_each_member's_sign": {"agree": 1, "disagree": 0, "too_close_to_tell": 2}, "on_each_pair's_order": {"agree": 3, "disagree": 0}, "mean_difference": -0.08, "mean_absolute_difference_as_percent_of_the_mean_size": 48.0, "mean_absolute_difference_in_changes_between_members_as_percent_of_their_mean_size": 66.7}}}, {"quantity": "binding of the last atom, against a lone adatom, in eV", "methods_and_checks": ["Slab DFT in our DFT code, on the lowest flat and heaped clusters that a search with learned potentials and DFT found. Each semilocal method relaxed those, and any hybrid's or VASP's values are single points. A positive binding is a gain. One that breaks or much stretches a bond of the slab counts as reacted, and is used only where no other was found, or where most clusters react. A cluster is heaped if an atom sits on top of others, or stands over 1.2 Å above one and clearly further from the slab, so an upright one counts. Any other is called flat, and can be tilted, puckered or even three-dimensional. Either may be a saddle. This method missed our own marks against measurements. In r²SCAN+rVV10, dimers' binding on metals had a median error of 47% (0.09 eV; always guessing the measured median gives 34%), too strong in 6 of 14, with the right sign in 10 of 11 changes over 0.1 eV. Lone atoms' binding, nearly all on metals, had a median error of 26% (0.53 eV; always guessing the measured median gives 15%), too strong in 21 of 26, with the right sign in 48 of 62 changes over 0.1 eV. Whether the flat cluster of six is the lower gave the observed wetting in 50 of 59 pairs, and wrongly said 'wets' in 9 and 'does not wet' in 0, while guessing that metals alone are wetted gets 50. No nitride, silica or passivated face was among these. The search can miss a form's lowest cluster, and the slab, its mesh or a sheet's cell can be too small. A search of twice the effort from another seed, on 25 random pairs whose surface mostly stays intact, ended over 0.1 eV lower for 8 of 129 structures and as much higher for 1 (by at most 1.2 eV, or 11% of that one's binding against free atoms). It found 6 forms that the first hadn't, and missed 3. With a denser mesh (and a metal one layer thicker) or a wider sheet, the binding per atom of 12 clusters of four against free atoms moved by at most 0.09 eV (2%). Heaped less flat moved by at most 0.11 eV (10% of its mean size), but for one case whose new search missed the lowest heap, by 2.0 eV."], "members": [{"member": "2 atoms", "note": "In r²SCAN+rVV10 the lone adatom has sunk into the surface, while 2 of the 2 atoms of the cluster that the energies use lie over 1.5 Å higher. So its bindings against lone adatoms include the cost of bringing those up, and don't say how atoms bind when they meet on top of the surface. Its heaped form reaches 2.1 Å deeper than the flat one, into the surface or a hollow of it, and so isn't a mound on top. Its own record lists doubts.", "r²SCAN+rVV10": 0.62, "PBEsol": 0.3, "rev-vdW-DF2": 0.81, "HSE06+D3(BJ)": 0.74}, {"member": "3 atoms", "note": "In r²SCAN+rVV10 the lone adatom has sunk into the surface, while 2 of the 3 atoms of the cluster that the energies use lie over 1.5 Å higher. So its bindings against lone adatoms include the cost of bringing those up, and don't say how atoms bind when they meet on top of the surface. Its flat form's atoms differ in height by 1.3 Å, so that form isn't a level layer. A reacted structure lies 0.6 eV lower in r²SCAN+rVV10. Its own record lists doubts.", "r²SCAN+rVV10": 0.62, "PBEsol": 0.56, "rev-vdW-DF2": 0.52}, {"member": "4 atoms", "note": "In r²SCAN+rVV10 the lone adatom has sunk into the surface, while 2 of the 4 atoms of the cluster that the energies use lie over 1.5 Å higher. So its bindings against lone adatoms include the cost of bringing those up, and don't say how atoms bind when they meet on top of the surface. Its flat form's atoms differ in height by 1.3 Å, so that form isn't a level layer. A reacted structure lies 0.9 eV lower in r²SCAN+rVV10. In PBEsol a structure is from another search. Its own record lists doubts.", "r²SCAN+rVV10": 0.95, "PBEsol": 0.71, "rev-vdW-DF2": 1.01}, {"member": "5 atoms", "note": "In r²SCAN+rVV10 the lone adatom has sunk into the surface, while 5 of the 5 atoms of the cluster that the energies use lie over 1.5 Å higher. So its bindings against lone adatoms include the cost of bringing those up, and don't say how atoms bind when they meet on top of the surface. A reacted structure lies 1.2 eV lower in r²SCAN+rVV10. In PBEsol a structure is from another search. Its own record lists doubts.", "r²SCAN+rVV10": 0.84, "PBEsol": 0.51, "rev-vdW-DF2": 0.88}, {"member": "6 atoms", "note": "In r²SCAN+rVV10 the lone adatom has sunk into the surface, while 4 of the 6 atoms of the cluster that the energies use lie over 1.5 Å higher. So its bindings against lone adatoms include the cost of bringing those up, and don't say how atoms bind when they meet on top of the surface. Its flat form's atoms differ in height by 1.6 Å, so that form isn't a level layer. A reacted structure lies 2.1 eV lower in r²SCAN+rVV10. Its own record lists doubts.", "r²SCAN+rVV10": 0.84, "PBEsol": 0.87, "rev-vdW-DF2": 0.99}], "agreement": {"margin": 0.05, "all methods": {"on_each_member's_sign": {"agree": 5, "disagree": 0}, "on_each_pair's_order": {"agree": 6, "disagree": 2, "too_close_to_tell": 2}}, "PBEsol against r²SCAN+rVV10": {"on_each_member's_sign": {"agree": 5, "disagree": 0}, "on_each_pair's_order": {"agree": 6, "disagree": 1, "too_close_to_tell": 3}, "mean_difference": -0.184, "mean_absolute_difference_as_percent_of_the_mean_size": 25.3, "mean_absolute_difference_in_changes_between_members_as_percent_of_their_mean_size": 111.4}, "rev-vdW-DF2 against r²SCAN+rVV10": {"on_each_member's_sign": {"agree": 5, "disagree": 0}, "on_each_pair's_order": {"agree": 7, "disagree": 0, "too_close_to_tell": 3}, "mean_difference": 0.068, "mean_absolute_difference_as_percent_of_the_mean_size": 14.0, "mean_absolute_difference_in_changes_between_members_as_percent_of_their_mean_size": 78.4}}}, {"quantity": "energy per atom over the bulk metal, in eV", "methods_and_checks": ["Slab DFT in our DFT code, on the lowest flat and heaped clusters that a search with learned potentials and DFT found. Each semilocal method relaxed those, and any hybrid's or VASP's values are single points. A positive binding is a gain. One that breaks or much stretches a bond of the slab counts as reacted, and is used only where no other was found, or where most clusters react. A cluster is heaped if an atom sits on top of others, or stands over 1.2 Å above one and clearly further from the slab, so an upright one counts. Any other is called flat, and can be tilted, puckered or even three-dimensional. Either may be a saddle. This method missed our own marks against measurements. In r²SCAN+rVV10, dimers' binding on metals had a median error of 47% (0.09 eV; always guessing the measured median gives 34%), too strong in 6 of 14, with the right sign in 10 of 11 changes over 0.1 eV. Lone atoms' binding, nearly all on metals, had a median error of 26% (0.53 eV; always guessing the measured median gives 15%), too strong in 21 of 26, with the right sign in 48 of 62 changes over 0.1 eV. Whether the flat cluster of six is the lower gave the observed wetting in 50 of 59 pairs, and wrongly said 'wets' in 9 and 'does not wet' in 0, while guessing that metals alone are wetted gets 50. No nitride, silica or passivated face was among these. The search can miss a form's lowest cluster, and the slab, its mesh or a sheet's cell can be too small. A search of twice the effort from another seed, on 25 random pairs whose surface mostly stays intact, ended over 0.1 eV lower for 8 of 129 structures and as much higher for 1 (by at most 1.2 eV, or 11% of that one's binding against free atoms). It found 6 forms that the first hadn't, and missed 3. With a denser mesh (and a metal one layer thicker) or a wider sheet, the binding per atom of 12 clusters of four against free atoms moved by at most 0.09 eV (2%). Heaped less flat moved by at most 0.11 eV (10% of its mean size), but for one case whose new search missed the lowest heap, by 2.0 eV."], "members": [{"member": "2 atoms", "note": "Its heaped form reaches 2.1 Å deeper than the flat one, into the surface or a hollow of it, and so isn't a mound on top. Its own record lists doubts.", "r²SCAN+rVV10": 1.59, "PBEsol": 1.39, "rev-vdW-DF2": 1.41}, {"member": "3 atoms", "note": "Its flat form's atoms differ in height by 1.3 Å, so that form isn't a level layer. A reacted structure lies 0.6 eV lower in r²SCAN+rVV10. Its own record lists doubts.", "r²SCAN+rVV10": 1.49, "PBEsol": 1.26, "rev-vdW-DF2": 1.37}, {"member": "4 atoms", "note": "Its flat form's atoms differ in height by 1.3 Å, so that form isn't a level layer. A reacted structure lies 0.9 eV lower in r²SCAN+rVV10. In PBEsol a structure is from another search. Its own record lists doubts.", "r²SCAN+rVV10": 1.35, "PBEsol": 1.15, "rev-vdW-DF2": 1.23}, {"member": "5 atoms", "note": "A reacted structure lies 1.2 eV lower in r²SCAN+rVV10. In PBEsol a structure is from another search. Its own record lists doubts.", "r²SCAN+rVV10": 1.29, "PBEsol": 1.13, "rev-vdW-DF2": 1.17}, {"member": "6 atoms", "note": "Its flat form's atoms differ in height by 1.6 Å, so that form isn't a level layer. A reacted structure lies 2.1 eV lower in r²SCAN+rVV10. Its own record lists doubts.", "r²SCAN+rVV10": 1.25, "PBEsol": 1.05, "rev-vdW-DF2": 1.11}], "agreement": {"margin": 0.04, "all methods": {"on_each_member's_sign": {"agree": 5, "disagree": 0}, "on_each_pair's_order": {"agree": 7, "disagree": 0, "too_close_to_tell": 3}}, "PBEsol against r²SCAN+rVV10": {"on_each_member's_sign": {"agree": 5, "disagree": 0}, "on_each_pair's_order": {"agree": 8, "disagree": 0, "too_close_to_tell": 2}, "mean_difference": -0.198, "mean_absolute_difference_as_percent_of_the_mean_size": 14.2, "mean_absolute_difference_in_changes_between_members_as_percent_of_their_mean_size": 15.9}, "rev-vdW-DF2 against r²SCAN+rVV10": {"on_each_member's_sign": {"agree": 5, "disagree": 0}, "on_each_pair's_order": {"agree": 8, "disagree": 0, "too_close_to_tell": 2}, "mean_difference": -0.136, "mean_absolute_difference_as_percent_of_the_mean_size": 9.8, "mean_absolute_difference_in_changes_between_members_as_percent_of_their_mean_size": 15.9}}}]}